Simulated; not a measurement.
{"property": "binding of a point defect to a dislocation", "host": "Cu", "host_structure": "fcc", "dislocation": "1/2⟨110⟩ edge dislocation", "burgers_vector": "1/2⟨110⟩, 2.52 Å long", "line": "⟨112⟩", "glide_plane": "{111}", "defect": "Ge in place of Cu", "series": ["Substitutes for Cu, and its vacancy, at the 1/2⟨110⟩ edge dislocation in Cu, by defect", "Ge in place of Cu at the dislocations of Cu, by dislocation", "Substitutional Ge at the 1/2⟨110⟩ edge dislocation in fcc elements, by host"], "definition": "The defect's energy in the perfect crystal less that at its best place found at the core, each over the same cell without it, so that a positive value means attraction. The defect is defined by the atoms added and removed, and may take any shape.", "cell": "A periodic cell of 744 atoms, 8.7 Å long along the line, has two straight dislocations of opposite sign. Each lies 22 Å from the nearest other, and the cell was strained to cancel its mean normal stresses across the line, which leaves shear stresses of up to 0.7 GPa. Like dislocations repeat every 39 Å on a glide plane, which makes a split or spread core narrower than a lone one. One dislocation takes the defect.", "method": "Plane-wave PAW DFT in our DFT code, at 0 K, with no vibrations or spin–orbit coupling. Every run has a cutoff of 330 eV (the middle of its fade, and below the program's default for many elements), with our DFT code's larger frozen core for Cu, and Gaussian smearing of 0.25 eV. PBEsol relaxed the structures, at its own lattice. The values in r²SCAN and RPBE are single points on those, scaled to each one's own volume. Each supercell's energy follows our DFT code's search for lower electronic states, magnetic ones included. The reference is a perfect supercell of 288 atoms with the same length along the line. Forces are under 0.02 eV/Å, with the atoms over 10 Å across the line from the defect held, on a 1×1×2 k-mesh that is shifted by a quarter step. Half-shifted meshes of 2×2×7 and 3×3×7 in the two cells, run from the same moments with no new search, change PBEsol's binding by +0.06 eV, which is added to each method's value. They also decide between places within 0.08 eV.", "search": "At the core the learned potential PET-MAD made 47 relaxations, from unlike sites and from random leaps. DFT relaxed 6 structures: the lowest of those and some sites picked for their strain or bonding. The perfect crystal was searched likewise, with 1 in DFT.", "known_errors": "This kind of calculation narrowly missed its check against measurements. r²SCAN gave 9 of 13 bindings within a factor of 1.5 (median error 18%), while H in Al, N in Fe, O in Ta and Ag in Al were 36 to 70% too weak. Differences between like cases had 13 of 16 signs right, but a median error of 53%, where 50% was allowed. That covers only the hosts Al, Fe, Ni, Cu, Ag, Ta and W. In a test with embedded-atom potentials, this cell bound a vacancy 16% more strongly in Al and 26% more strongly in Cu than a cell over twice as wide. In 5 DFT repeats, a line at least half as long again changed the binding by 0.015 eV (3%) on average. In 11 random cases, a search twice as wide and from another seed changed none by over 0.03 eV (3%). On nine bindings in Al, Cu, Mo and W, eight of them in smaller cells, r²SCAN in VASP differed by 0.012 eV (2%) on average, and by at most 0.035 eV (9%). On 27 in Al, Nb and Ta it differed by 0.029 eV (4%) on average, and most for Fe, whose moments differed too: by 0.12 eV (14%) in Ta, and by 0.23 eV in Nb, where our DFT code found no binding. In 58 tests of r²SCAN, PBEsol and RPBE on small cells, these settings gave forces within 0.5% of those at 600 eV with the default cores.", "binding_energy_eV": {"PBEsol": 0.17, "r²SCAN": 0.16, "RPBE": 0.13}, "agreement": "All find attraction. They span 0.04 eV, or 26% of their mean size.", "by_place": {"about": "PBEsol's binding at each unlike place that it relaxed, on the relaxations' mesh, plus the finer meshes' change of the best place's binding. So the other rows can be 0.1 eV off.", "columns": ["x from the core's middle (Å)", "y", "the clean site's volume (% over the crystal's)", "nearest atoms", "binding (eV)"], "rows": [[2.7, 1.3, 5.2, "12 Cu at 2.46–2.78 Å", 0.17], [-4.0, 1.3, 5.8, "12 Cu at 2.46–2.82 Å", 0.16], [4.1, 1.3, 5.9, "13 Cu at 2.46–3.07 Å", 0.15], [4.8, -0.8, -2.5, "11 Cu at 2.41–2.58 Å", 0.04], [15.9, -0.4, 0.0, "12 Cu at 2.53–2.55 Å", -0.02, "between the dislocations"], [-4.8, -2.9, -2.6, "12 Cu at 2.45–2.58 Å", -0.1]]}, "structures_in_PBEsol": {"about": "Of the main states. Atoms are given in Å from the guest, with z along the line, and at the core y normal to {111}. The crystal's nearest neighbours are 2.52 Å apart. A Löwdin charge depends on its basis, and suits only a comparison of the two places.", "clean_core": {"atoms_unlike_the_crystal's_by_common_neighbour_analysis_in_4.36_ang_of_line": {"bcc": 2, "hcp": 10, "other": 8}}, "at_the_core": {"ang_from_the_core's_middle": 3.0, "side": "away from the extra half-plane (stretched)", "clean_site's_Voronoi_volume_percent_over_the_crystal's": 5.2, "nearest_atoms": "12 Cu at 2.46–2.78 Å", "ang_off_its_site": 0.02, "host_atoms_that_moved_over_0.3_bonds": 0, "Lowdin_charge_e": -1.15, "moment_added_to_the_cell_muB": 0.0, "atoms": ["Ge 0.00 0.00 0.00", "Cu -0.28 -2.09 -1.26", "Cu -1.36 2.01 0.59", "Cu 1.36 2.02 0.56", "Cu 0.92 -2.12 0.99", "Cu 1.38 0.00 2.16", "Cu -1.36 0.00 -2.18", "Cu 0.01 2.01 -1.63", "Cu -1.36 -0.01 2.22", "Cu 1.41 -0.01 -2.25", "Cu -2.73 -0.01 0.02", "Cu -1.50 -2.10 0.90", "Cu 2.78 0.02 -0.10", "Cu 2.12 -2.13 -1.13", "Cu 0.00 2.01 2.77", "Cu -2.70 -2.08 -1.31", "Cu -2.69 2.01 -1.59", "Cu 2.68 2.05 -1.64", "Cu -0.28 -2.10 3.11"]}, "in_the_perfect_crystal": {"nearest_atoms": "12 Cu at 2.54–2.55 Å", "ang_off_its_site": 0.0, "host_atoms_that_moved_over_0.3_bonds": 0, "Lowdin_charge_e": -1.16, "moment_added_to_the_cell_muB": 0.0, "atoms": ["Ge 0.00 0.00 0.00", "Cu -1.27 0.00 -2.20", "Cu 1.27 0.00 2.20", "Cu 1.28 0.00 -2.20", "Cu -1.28 0.00 2.20", "Cu -1.27 -2.08 -0.73", "Cu 1.27 2.08 0.73", "Cu 1.27 -2.08 -0.73", "Cu -1.27 2.08 0.73", "Cu 0.00 2.08 -1.47", "Cu 0.00 -2.08 1.47", "Cu -2.55 0.00 0.00", "Cu 2.55 0.00 0.00", "Cu 0.00 -2.07 -2.91", "Cu 0.00 2.07 2.91", "Cu 2.53 -2.07 1.46", "Cu -2.53 2.07 -1.46", "Cu 2.54 2.07 -1.46", "Cu -2.54 -2.07 1.46"]}}, "run_times": ["PBEsol relaxation of the host alone in the dipole's cell, with a search for lower electronic states, in our DFT code (744 atoms): 177 s on one H200.", "a search of a defect's sites and shapes, with the learned potential PET-MAD, 2 runs (288 to 744 atoms): 125 to 222 s each on 16 vCPUs (AMD EPYC).", "PBEsol relaxation of the defect in the dipole's cell, with a search for lower electronic states, in our DFT code, 3 runs (744 atoms): 173 to 177 s each on one H100.", "PBEsol relaxation of the defect in the dipole's cell, with a search for lower electronic states, in our DFT code, 3 runs (744 atoms): 161 to 175 s each on one H200.", "PBEsol single point of the host alone in the dipole's cell, on a finer mesh, in our DFT code (744 atoms): 81 s on one H200.", "PBEsol single point of the defect in the dipole's cell, on a finer mesh, in our DFT code, 2 runs (744 atoms): 83 to 84 s each on one H200.", "PBEsol single point of the defect in the dipole's cell, on a finer mesh, in our DFT code (744 atoms): 105 s on one H100.", "r²SCAN single point of the defect in the dipole's cell, with a search for lower electronic states, in our DFT code (744 atoms): 272 s on one H100.", "r²SCAN single point of the host alone in the dipole's cell, with a search for lower electronic states, in our DFT code (744 atoms): 252 s on one H200.", "RPBE single point of the defect in the dipole's cell, with a search for lower electronic states, in our DFT code (744 atoms): 166 s on one H100.", "RPBE single point of the host alone in the dipole's cell, with a search for lower electronic states, in our DFT code (744 atoms): 149 s on one H200.", "PBEsol relaxation of the host alone in the perfect supercell, with a search for lower electronic states, in our DFT code (288 atoms): 675 s on 16 vCPUs (AMD EPYC).", "PBEsol relaxation of the defect in the perfect supercell, with a search for lower electronic states, in our DFT code (288 atoms): 1,257 s on 16 vCPUs (AMD EPYC).", "PBEsol single point of the host alone in the perfect supercell, on a finer mesh, in our DFT code (288 atoms): 26 s on one H200.", "PBEsol single point of the defect in the perfect supercell, on a finer mesh, in our DFT code (288 atoms): 26 s on one H200.", "r²SCAN single point of the defect in the perfect supercell, with a search for lower electronic states, in our DFT code (288 atoms): 1,905 s on 16 vCPUs (AMD EPYC).", "r²SCAN single point of the host alone in the perfect supercell, with a search for lower electronic states, in our DFT code (288 atoms): 1,146 s on 16 vCPUs (AMD EPYC).", "RPBE single point of the defect in the perfect supercell, with a search for lower electronic states, in our DFT code (288 atoms): 1,302 s on 16 vCPUs (AMD EPYC).", "RPBE single point of the host alone in the perfect supercell, with a search for lower electronic states, in our DFT code (288 atoms): 707 s on 16 vCPUs (AMD EPYC)."]}